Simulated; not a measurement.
{"material": "C2/m NbAs₂(20-1) on F-43m CdTe(110)", "family": "metals on semiconductors and insulators", "design": {"substrate": "CdTe", "film": "NbAs2", "fit": 1}, "method": "One abrupt interface between two stoichiometric slabs in vacuum, at 0 K, with the film strained to the substrate. Indices are on the axes of each space group's standard setting. Each crystal was relaxed beforehand in r²SCAN+rVV10 in VASP. The learned potential PET-MAD ranked its faces and endings, and with D3 chose the arrangement, and but for magnetic metals and some other magnets set the film's thinning and inner displacements and each slab's far face, which DFT holds as they are. r²SCAN+rVV10 in our DFT code (PAW, 480 eV, dipole correction) relaxed up to 6 Å on each side of the interface, and the same atoms of each slab alone, for up to three pairs of endings. The values are those of the pair with the highest work of separation less the cost of its two cuts, which is the potential's less what the bare slabs gain in DFT. Band edges are those of the unstrained bulk crystals in HSE06, plus any spin–orbit shift from r²SCAN in VASP, lined up by the atoms' potentials in each slab's middle, and followed to the interface along any field there.", "check_against_measurements": {"summary": "The barriers were compared with published measurements on 249 pairs, whatever face was measured and with a pair's two barriers related by its measured gap, and were 0.45 eV off for electrons and 0.53 for holes (root mean square), with the largest misses on wide gaps. Their differences between two substrates under one metal beat predicting none, though for electrons only narrowly without the gaps of over 5 eV, but those between two metals on one substrate didn't: they were 0.44 eV off against 0.38, though 70% of those measured at 0.2 eV or more had the right sign. The works were compared with those of 62 pairs, mostly from liquid drops on ceramics or glass and then raised by 28% (the median by which the solid metals' calculated surface energies exceed their liquids' measured surface tensions), and were 0.76 J/m² too high on average, most of all on nitrides, SiC and diamond, and their differences were worse than predicting none (1.04 against 0.54 J/m²). The dipole is unchecked. Where two metals' barriers were calculated to differ by 0.65 eV or more, the measured difference was typically a third of that, so a ranking of metals is the calculation's, and may not hold in real contacts. The 25 electron barriers that were calculated at 0.6 eV or less, with 1.5 eV or more for holes, were 0.5 eV too low on average. About a fifth of the library was added after this comparison: most of its magnets, ordered alloys and semimetals, every crystal of over 24 atoms, and those with Pr, Nd or a noble gas. Eleven electron barriers with those metals, seven of them Cr's, were then 0.77 eV off, or 0.43 without Cr on BN, which was 2.2 eV too low. Three more were stopped unfinished.", "properties": {"electron barrier": {"bar": "missed, with an error in a change of substrate of 0.63 eV, against a bar of 0.40 and 1.31 for predicting no change", "least_change_taken_as_resolved": "0.65 eV"}, "hole barrier": {"bar": "missed, with an error in a change of substrate of 0.80 eV, against a bar of 0.40 and 1.71 for predicting no change", "least_change_taken_as_resolved": "0.8 eV"}}, "failed": {"a barrier's change between two metals on one substrate": "an error of 0.44 eV, against a bar of 0.40 and 0.38 for predicting no change", "work of separation": "an error in a change of 1.04 J/m², against a bar of 0.45 and 0.54 for predicting no change"}}, "known_limit": "Against measurements of liquid metals on crystals with a gap, this method's works of separation did worse than predicting no change. They are those of ideal, clean faces, and can be many times the measured ones, above all on diamond, SiC and nitrides. Our DFT code often warns that a k-mesh, which is shifted off Γ, lacks the crystal's symmetry. For 107 bulk crystals with that warning, the HSE06 gaps were within 0.1 eV of VASP's. Its effect on the slabs is untested.", "warnings": ["Nothing tests how far the two crystals would react in time, or whether this interface could be grown. Other faces, endings or oxygen contents can give very different values."], "caution": "Some of these results are doubtful; see the notes after them.", "substrate": {"formula": "CdTe", "space_group": "F-43m", "lattice_lengths_A": [6.527, 6.527, 6.527], "face": "(110)", "cells_in_the_ending": 1, "outer_planes_before_relaxing": "CdTe, CdTe at 2.3 Å", "on_the_relaxed_bare_face": "each element's outermost atom lies at a depth of 0.0 Å for Te and 0.8 Å for Cd", "hse06_gap_eV": 1.29, "r2scan_rvv10_gap_without_spin_orbit_coupling_eV": 1.17, "spin_orbit_coupling_included": true, "bare_ionisation_energy_eV": 5.45, "bare_electron_affinity_eV": 4.15}, "film": {"formula": "NbAs2", "space_group": "C2/m", "lattice_lengths_A": [9.362, 3.405, 7.82], "face": "(20-1)", "cells_in_the_ending": 1, "outer_planes_before_relaxing": "As₂, Nb at 0.8 Å, Nb at 1.9 Å, As₂ at 2.6 Å", "on_the_relaxed_bare_face": "each element's outermost atom lies at a depth of 0.0 Å for As and 0.9 Å for Nb", "note": "The lattice lengths are the unstrained crystal's, and the bare levels the strained film's.", "bare_work_function_eV": 5.18}, "fit": "4 cells of NbAs₂(20-1) on 3 of CdTe(110), with [010] along [001], in 90.4 Å² and 132 atoms; the film is strained by +0.9% and −4.1% in the plane and +1.0% along its normal", "values": {"electron_barrier_eV": 0.29, "hole_barrier_eV": 1.0, "work_of_separation_J_per_m2": 0.61, "shortest_distance_across_A": 2.62, "interface_dipole_eV": 0.73}, "standard_errors": {}, "definitions": {"electron_barrier_eV": "The substrate's conduction edge less the Fermi level.", "hole_barrier_eV": "The Fermi level less the substrate's valence edge.", "work_of_separation_J_per_m2": "The energy to part the interface into two relaxed slabs, with the film still strained.", "shortest_distance_across_A": "The shortest distance between an atom of the substrate and one of the film.", "interface_dipole_eV": "How far joining raises the film's levels against the substrate's, from where a common vacuum level puts them."}, "search": ["the learned potential PET-MAD, with D3's dispersion, relaxed 32 placings, and has a work of separation of 0.71 J/m² for this one", "CdTe ends, before relaxing and in one cell of its face, in CdTe, CdTe at 2.3 Å", "NbAs₂ ends, before relaxing and in one cell of its face, in As₂, Nb at 0.8 Å, Nb at 1.9 Å, As₂ at 2.6 Å"], "other_endings": [], "bonding": "shortest distance across 2.62 Å (As–Cd, the film's atom first); contacts within 1.17 times their covalent radii and 0.7 Å of both atoms' shortest: As–Cd 3.3 per nm² at 2.62–2.85 Å, As–Te 2.2 per nm² at 2.68–2.73 Å, Nb–Cd 1.1 per nm² at 3.12 Å, Nb–Te 1.1 per nm² at 3.14 Å", "structure": {"cell_A": [[0.0, 6.527, 0.0], [-13.846, 0.0, 0.0], [0.0, 0.0, 50.4]], "symbols": "Cd Te Cd Te Cd Te Cd Te Cd Te Cd Te Cd Te Cd Te Cd Te Cd Te Cd Te Cd Te Cd Te Cd Te Cd Te Cd Te Cd Te Cd Te Cd Te Cd Te Cd Te Cd Te Cd Te Cd Te Cd Te Cd Te Cd Te Cd Te Cd Te Cd Te As As Nb Nb As As As As Nb Nb As As As As Nb Nb As As As As Nb Nb As As As As Nb Nb As As As As Nb Nb As As As As Nb Nb As As As As Nb Nb As As As As Nb Nb As As As As Nb Nb As As As As Nb Nb As As As As Nb Nb As As", "substrate_atoms": 60, "positions_from_the_learned_potential_A": [[-6.93, 3.73, 8.32], [-9.23, 5.04, 7.51], [-9.23, 6.46, 9.93], [-6.93, 1.58, 10.06], [-6.92, 3.26, 12.32], [-9.23, 4.9, 12.32], [-9.23, 6.53, 14.63], [-6.92, 1.63, 14.63], [-6.92, 3.26, 16.94], [-9.23, 4.9, 16.94], [-9.23, 0.0, 19.24], [-6.92, 1.63, 19.24], [-6.92, 3.26, 21.55], [-9.23, 4.9, 21.55], [-9.23, 0.0, 23.86], [-6.92, 1.63, 23.86], [-6.97, 3.24, 26.18], [-9.25, 4.85, 26.14], [-9.19, 0.07, 28.28], [-6.7, 1.39, 28.29], [-2.31, 3.73, 8.32], [-4.62, 5.04, 7.51], [-4.62, 6.46, 9.93], [-2.31, 1.58, 10.06], [-2.31, 3.26, 12.32], [-4.62, 4.9, 12.32], [-4.62, 6.53, 14.63], [-2.31, 1.63, 14.63], [-2.31, 3.26, 16.94], [-4.62, 4.9, 16.94], [-4.62, 0.0, 19.24], [-2.31, 1.63, 19.24], [-2.31, 3.26, 21.55], [-4.62, 4.9, 21.55], [-4.62, 0.0, 23.86], [-2.31, 1.63, 23.86], [-2.4, 3.38, 26.04], [-4.7, 4.9, 26.19], [-4.33, 6.18, 28.64], [-2.25, 1.62, 28.25], [-11.54, 3.73, 8.32], [-0.0, 5.04, 7.51], [-0.0, 6.46, 9.93], [-11.54, 1.58, 10.06], [-11.54, 3.26, 12.32], [0.0, 4.9, 12.32], [-13.85, 6.53, 14.63], [-11.54, 1.63, 14.63], [-11.54, 3.26, 16.94], [-13.85, 4.9, 16.94], [0.0, 0.0, 19.24], [-11.54, 1.63, 19.24], [-11.54, 3.26, 21.55], [0.0, 4.9, 21.55], [0.0, 0.0, 23.86], [-11.54, 1.63, 23.86], [-11.56, 3.26, 26.18], [-0.03, 4.85, 26.1], [-13.81, 6.49, 28.3], [-11.57, 1.65, 28.46], [-9.57, 0.12, 42.89], [-5.72, 0.13, 42.64], [-7.67, 5.02, 42.0], [-3.61, 0.12, 40.94], [-5.6, 5.02, 40.35], [-8.53, 0.12, 40.08], [-10.25, 5.02, 38.22], [-6.27, 5.02, 37.99], [-8.26, 0.12, 37.38], [-4.21, 5.01, 36.27], [-6.2, 0.11, 35.65], [-9.14, 5.01, 35.45], [-3.9, 5.02, 33.6], [-6.88, 0.13, 33.33], [-8.84, 5.0, 32.77], [-4.81, 0.11, 31.71], [-6.73, 5.0, 31.05], [-9.74, 0.04, 30.84], [-2.65, 1.75, 42.89], [-12.64, 1.76, 42.64], [-0.75, 0.12, 42.0], [-10.53, 1.75, 40.94], [-12.53, 0.12, 40.35], [-1.61, 1.75, 40.08], [-3.33, 0.12, 38.22], [-13.19, 0.12, 37.99], [-1.34, 1.75, 37.38], [-11.13, 0.12, 36.27], [-13.12, 1.75, 35.65], [-2.21, 0.12, 35.42], [-10.86, 0.14, 33.55], [-13.76, 1.74, 33.26], [-1.91, 0.1, 32.65], [-11.71, 1.75, 31.54], [-13.66, 0.03, 30.92], [-2.93, 1.78, 30.85], [-9.57, 3.39, 42.89], [-5.72, 3.39, 42.64], [-7.67, 1.75, 42.0], [-3.61, 3.39, 40.94], [-5.6, 1.75, 40.35], [-8.53, 3.39, 40.08], [-10.25, 1.75, 38.22], [-6.27, 1.75, 37.99], [-8.26, 3.39, 37.38], [-4.21, 1.75, 36.27], [-6.2, 3.38, 35.65], [-9.14, 1.75, 35.43], [-3.9, 1.75, 33.59], [-6.87, 3.37, 33.32], [-8.87, 1.76, 32.67], [-4.78, 3.41, 31.71], [-6.73, 1.79, 30.98], [-9.77, 3.43, 30.73], [-2.65, 5.02, 42.89], [-12.64, 5.02, 42.64], [-0.75, 3.39, 42.0], [-10.53, 5.02, 40.94], [-12.53, 3.38, 40.35], [-1.61, 5.02, 40.08], [-3.33, 3.39, 38.22], [-13.19, 3.38, 37.99], [-1.34, 5.02, 37.38], [-11.13, 3.38, 36.27], [-13.12, 5.01, 35.65], [-2.2, 3.38, 35.43], [-10.85, 3.36, 33.56], [-13.78, 5.01, 33.31], [-1.92, 3.4, 32.7], [-11.69, 4.99, 31.68], [-13.66, 3.4, 31.02], [-2.95, 5.03, 30.74]], "relaxed_positions_A": [[-6.93, 3.73, 8.32], [-9.23, 5.04, 7.51], [-9.23, 6.46, 9.93], [-6.93, 1.58, 10.06], [-6.92, 3.26, 12.32], [-9.23, 4.9, 12.32], [-9.23, 6.53, 14.63], [-6.92, 1.63, 14.63], [-6.92, 3.26, 16.94], [-9.23, 4.9, 16.94], [-9.23, 0.0, 19.24], [-6.92, 1.63, 19.24], [-6.92, 3.26, 21.55], [-9.23, 4.9, 21.55], [-9.23, 0.0, 23.86], [-6.92, 1.63, 23.86], [-6.96, 3.28, 26.16], [-9.25, 4.87, 26.13], [-9.21, 0.1, 28.28], [-6.74, 1.49, 28.35], [-2.31, 3.73, 8.32], [-4.62, 5.04, 7.51], [-4.62, 6.46, 9.93], [-2.31, 1.58, 10.06], [-2.31, 3.26, 12.32], [-4.62, 4.9, 12.32], [-4.62, 6.53, 14.63], [-2.31, 1.63, 14.63], [-2.31, 3.26, 16.94], [-4.62, 4.9, 16.94], [-4.62, 0.0, 19.24], [-2.31, 1.63, 19.24], [-2.31, 3.26, 21.55], [-4.62, 4.9, 21.55], [-4.62, 0.0, 23.86], [-2.31, 1.63, 23.86], [-2.38, 3.37, 26.06], [-4.67, 4.91, 26.17], [-4.43, 6.23, 28.63], [-2.26, 1.61, 28.29], [-11.54, 3.73, 8.32], [-0.0, 5.04, 7.51], [-0.0, 6.46, 9.93], [-11.54, 1.58, 10.06], [-11.54, 3.26, 12.32], [0.0, 4.9, 12.32], [-13.85, 6.53, 14.63], [-11.54, 1.63, 14.63], [-11.54, 3.26, 16.94], [-13.85, 4.9, 16.94], [0.0, 0.0, 19.24], [-11.54, 1.63, 19.24], [-11.54, 3.26, 21.55], [0.0, 4.9, 21.55], [0.0, 0.0, 23.86], [-11.54, 1.63, 23.86], [-11.57, 3.26, 26.19], [-0.03, 4.85, 26.1], [-13.82, 6.47, 28.34], [-11.59, 1.66, 28.45], [-9.56, 0.09, 42.93], [-5.7, 0.09, 42.67], [-7.65, 4.99, 42.04], [-3.59, 0.09, 40.97], [-5.59, 4.98, 40.39], [-8.52, 0.09, 40.12], [-10.23, 4.99, 38.26], [-6.25, 4.98, 38.03], [-8.24, 0.09, 37.41], [-4.19, 4.98, 36.31], [-6.18, 0.08, 35.69], [-9.13, 4.98, 35.47], [-3.91, 4.99, 33.61], [-6.88, 0.07, 33.34], [-8.86, 4.97, 32.79], [-4.79, 0.07, 31.71], [-6.7, 4.99, 31.0], [-9.74, 0.01, 30.85], [-2.63, 1.72, 42.93], [-12.62, 1.73, 42.67], [-0.73, 0.09, 42.04], [-10.51, 1.72, 40.97], [-12.51, 0.09, 40.39], [-1.59, 1.72, 40.12], [-3.31, 0.09, 38.26], [-13.17, 0.09, 38.03], [-1.32, 1.72, 37.41], [-11.11, 0.08, 36.31], [-13.1, 1.71, 35.69], [-2.19, 0.09, 35.46], [-10.85, 0.1, 33.59], [-13.77, 1.73, 33.28], [-1.92, 0.07, 32.71], [-11.71, 1.73, 31.59], [-13.66, 0.01, 30.97], [-2.89, 1.75, 30.9], [-9.56, 3.35, 42.93], [-5.7, 3.36, 42.67], [-7.65, 1.72, 42.04], [-3.59, 3.35, 40.97], [-5.59, 1.72, 40.39], [-8.52, 3.35, 40.12], [-10.23, 1.72, 38.26], [-6.25, 1.72, 38.03], [-8.24, 3.35, 37.41], [-4.19, 1.72, 36.31], [-6.18, 3.34, 35.69], [-9.12, 1.72, 35.46], [-3.9, 1.73, 33.59], [-6.87, 3.38, 33.34], [-8.87, 1.73, 32.69], [-4.78, 3.39, 31.7], [-6.73, 1.75, 31.06], [-9.72, 3.4, 30.74], [-2.63, 4.99, 42.93], [-12.62, 4.99, 42.67], [-0.73, 3.35, 42.04], [-10.51, 4.99, 40.97], [-12.51, 3.35, 40.39], [-1.59, 4.99, 40.12], [-3.31, 3.35, 38.26], [-13.17, 3.35, 38.03], [-1.32, 4.99, 37.41], [-11.11, 3.35, 36.31], [-13.1, 4.98, 35.69], [-2.2, 3.35, 35.46], [-10.85, 3.32, 33.59], [-13.77, 4.96, 33.31], [-1.91, 3.36, 32.74], [-11.68, 4.95, 31.7], [-13.67, 3.39, 30.92], [-2.89, 4.99, 30.69]], "largest_force_eV_per_A": 0.057}, "notes_on_the_results": {"warnings": ["NbAs₂ has few states at its Fermi level, which its faces, strain or doping can therefore move, and it's calculated without spin–orbit coupling."]}, "run_times": ["structure search with the learned potential PET-MAD and D3 (132 atoms): 136 s on 16 vCPUs (AMD EPYC).", "r²SCAN+rVV10 potentials and edges of a bulk crystal in our DFT code (2 atoms): 4 s on 16 vCPUs (AMD EPYC).", "HSE06 band edges of a bulk crystal in our DFT code (2 atoms): 9 s on 16 vCPUs (AMD EPYC).", "r²SCAN+rVV10 relaxation of a slab in our DFT code, 3 runs (60 to 132 atoms): 133 to 1,553 s each on 16 vCPUs (Intel Xeon).", "r²SCAN+rVV10 single point of a slab in our DFT code (132 atoms): 800 s on 60 vCPUs (Intel Xeon).", "r²SCAN+rVV10 single point of a slab in our DFT code, 2 runs (60 to 72 atoms): 245 to 535 s each on 16 vCPUs (Intel Xeon)."]}